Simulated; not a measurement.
{"formula": "HfP2S7", "space_group": "Fddd", "property": "Bader charges", "method": {"name": "r²SCAN+rVV10, with Bader's analysis of the density", "program": "our DFT code", "known_error": "In our tests on over 100 crystals, our DFT code's and VASP's mean charges of an element differed by 0.01 e in the median, and by about 0.3 e at most, in perchlorates, where our DFT code's match a calculation with all the electrons."}, "notes": ["Sites are numbered by element in the order of the structure's list, and are given only where an element's atoms differ by 0.05 e or more.", "A Bader charge is not an oxidation state: in a salt it's usually smaller, and in an alloy it also counts how the atoms share the space.", "Our own script averages the atoms' charges, and gives any maximum of the density on a bond between two like atoms of a non-metal or metalloid to those atoms.", "The values leave out spin–orbit coupling.", "The remaining notes are on the crystal's structure and ground state.", "The gap in r²SCAN+rVV10 is typically 20 to 30% too narrow, by our tests."], "values": {"mean_charges_e": {"Hf": 2.23, "P": 1.6, "S": -0.78}, "charges_of_unlike_sites_e": {"S1": -0.56, "S2": -0.83, "S3": -0.84, "S4": -0.76}, "mean_basin_volumes_Å3": {"Hf": 12.4, "P": 9.9, "S": 27.3}}, "structure": {"origin_choice": 2, "cell": {"a": 8.591, "b": 14.852, "c": 29.758}, "sites": [["Hf", "16g", 0.125, 0.125, 0.0148], ["P", "32h", 0.1289, 0.3167, 0.1821], ["S", "16f", 0.125, 0.401, 0.125], ["S", "32h", 0.0301, 0.2852, 0.4244], ["S", "32h", 0.0763, 0.0037, 0.9481], ["S", "32h", 0.0892, 0.344, 0.7321]], "relaxed_in": "r²SCAN+rVV10", "starting_structure": "a guess, made by putting other elements into another crystal's structure, and relaxing or resizing it with learned potentials"}, "ground_state": {"method": "r²SCAN+rVV10", "program": "our DFT code", "energy_above_hull_meV_per_atom": 0, "magnetic_order": "none"}, "notes_on_the_results": {"notes": ["The basins leave out 6% of the cell, where the density is under 0.001 electrons per bohr³."]}, "run_times": {"this_property": ["Our DFT code, r²SCAN+rVV10 single point with Bader charges (40 atoms, 48 k-points): 44 s on 16 vCPUs (AMD EPYC)."]}}